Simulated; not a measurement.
{"reaction": "Hf(CH3)2Cp2 + SiCl(OSiH3)3 → Hf(CH3)Cp2Cl + Si(CH3)(OSiH3)3", "site": "SiCl(OSiH3)3 stands for a chloride. The surface is silica.", "what": "Exchange. It breaks Hf–C and Si–Cl, and makes Hf–Cl and Si–C.", "abbreviations": {"Cp": "cyclopentadienyl, C5H5"}, "about": "In area-selective deposition, unwanted growth often starts at a few sites or flaws of the surface that should stay bare. This is one first reaction at such a site, of a precursor, a fragment of one, an inhibitor, a co-reactant or a by-product. The second reactant is a small molecule that stands for one site of a surface, and its other groups only cap the bonds that would go on into the solid. It's free in the gas, so it lacks the solid's stiffness, crowding and neighbouring sites, and a cap that bends round and binds can set a value or a trend. Each molecule is taken as a monomer, though some dimerise, as many of Al's do. The entropies and rates are those of two free molecules, so they don't give a chance of sticking to a surface. The reaction was listed by rule, so the same pair may react faster in another way, and its molecules may never have been made. A complex may be held by a cap, and needn't be the lowest. Formulas show which atoms were joined at the start, and no multiple bonds.", "method": {"program": "PySCF 2.15.1, in Gaussian basis sets with density fitting. Elements beyond Kr have scalar-relativistic core potentials, and lighter ones no relativity.", "search": "The learned potential OrbMol-v2 searched each molecule's shapes, conformers and spins. It sought the path from random guesses with the bonds half made, and by drawing the free molecules together, and followed each saddle down on both sides. Isomers of one complex are taken to interconvert freely.", "structures": "The lowest few forms of each molecule and the lowest path's saddles were relaxed in ωB97X-D3(BJ), in def2-TZVP with def2-SVP on C and H. So were that path's intermediates, and the reactants' complex and the deepest one where the potential binds them by over 34 kJ/mol, in one whole spin. That functional also gave the harmonic vibrations (by finite differences), the dipoles, the Mayer bond orders and the Hirshfeld charges, whose free atoms are spherical, spin-restricted Hartree–Fock ones.", "energies": "Single points on those structures in def2-TZVPD, with no counterpoise correction. ωB97M-V is the main method, and each molecule has the spin that is lowest in it. Open shells are unrestricted, and so is a singlet saddle, pair's complex or molecule with a partly filled d shell, where ωB97X-D3(BJ) finds that lower. Those states were tested for stability only in that functional, from which the others start. The d⁰ molecules of Cr, Ru and Os were tested too, unless a doubt says otherwise, but are taken as open shells only where all four functionals prefer that by 8 kJ/mol or more, since exact exchange favours it. Other singlet molecules are restricted and untested. r²SCAN has no exact exchange, and usually puts barriers too low. Spin–orbit coupling is left out, but for the levels of free O, OH and halogen atoms, which are from separate first-order PBE0 runs in our DFT code.", "thermal_terms": "Ideal gases at 1 bar, of rigid rotors with unscaled harmonic vibrations, each in one conformer. The entropy of modes under about 100 cm⁻¹ is damped by Grimme's formula. All the methods share these terms.", "rates": "Transition-state theory from the free reactants over each saddle, with Eckart's tunnelling. That is in series with their meeting, as hard spheres 5 Å across, and with the products' parting, by detailed balance with such a meeting (or for a single product, with its falling apart at kT/h). They're forward rates, in the limit of high pressure, with any complex in a steady state. An error of 10 kJ/mol changes one eightfold at 300 °C. The shared entropies' error can be tenfold too, and isn't in the spread."}, "known_errors": ["Against measurements on small molecules, ωB97M-V missed three of our five marks. Its reaction enthalpies are off by 7 kJ/mol on average (8%) in 27 cases with no transition metal, which passed, and by 20 (24%) in 14 with one, which missed. Its 16 rates of abstraction are off threefold on average, which passed. Its 12 other rates are off twentyfold, and their changes between like cases by 106%, which missed. The worst are its only two of transition metals: Ti(NMe2)4 with NH3 is ten million times too slow, for no known reason, and Fe(CO)4 with H2, which changes spin, 20,000 times too fast. Its 20 activation energies are off by 7 kJ/mol (42%), which missed. In that order CCSD(T), which lacks that Ti case, is off by 6%, 16%, elevenfold, eightfold and 21%. Four more cases have no calculated rate. Nearly all the rates are of silanes and germanes, and none is of Mo, W, Ru, Rh or Ir, nor of an exchange between centres, a silylation, an addition to an oxo or a transfer of O.", "In 47 random cases with a rate, most of them small, a separate search from other random starts gave one over ten times higher in 1 (2%), by 300,000 times, and over ten times lower in 2.", "DFT refines only the potential's lowest saddle for a stage, unless that fails. ", "No site's model was checked against a measurement on a surface. So a small difference between two sites may be chance."], "molecules": {"Hf(CH3)2Cp2": {"spin": "singlet", "reacting_bonds": ["Hf–C 2.25 Å, order 1.07"], "charges_e": ["Hf +0.53"], "dipole_D": 1.9, "symmetry_number": 2}, "SiCl(OSiH3)3": {"spin": "singlet", "reacting_bonds": ["Si–Cl 2.06 Å, order 1.12"], "charges_e": ["Si +0.57"], "dipole_D": 0.12, "symmetry_number": 3}, "Hf(CH3)Cp2Cl": {"spin": "singlet", "reacting_bonds": ["Hf–Cl 2.41 Å, order 1.02"], "charges_e": ["Hf +0.52"], "dipole_D": 3.57, "symmetry_number": 1}, "Si(CH3)(OSiH3)3": {"spin": "singlet", "reacting_bonds": ["Si–C 1.84 Å, order 1.22"], "charges_e": ["Si +0.57"], "dipole_D": 0.15, "symmetry_number": 3}}, "reaction_enthalpy_at_298_K_kJ_mol": {"ωB97M-V": -114.7, "PW6B95-D3(BJ)": -120.2, "PBE0-D3(BJ)": -117.6, "r²SCAN-D4": -114.8, "range": "5.5 kJ/mol, 5% of their mean size", "signs": "agree"}, "of_which_zero_point_kJ_mol": 6.7, "reaction_entropy_at_298_K_J_mol_K": -15.2, "ωB97M-V_reaction_free_energy_at_1_bar_kJ_mol": {"100 °C": -109.6, "200 °C": -108.8, "300 °C": -108.0, "400 °C": -107.3}, "paths": [{"whole_spin": "singlet", "tries": 224, "path": "The lowest found. A lower one may exist.", "stages": [{"saddle_between": "the reactants' complex and the products' complex, by descents on the potential, whose saddle is like this one", "imaginary_mode_cm-1": "37i", "enthalpy_over_the_free_reactants_at_298_K_kJ_mol": {"ωB97M-V": 106.9, "PW6B95-D3(BJ)": 97.1, "PBE0-D3(BJ)": 96.8, "r²SCAN-D4": 106.4, "range": "10.1 kJ/mol, 10% of their mean size", "signs": "agree"}, "of_which_zero_point_kJ_mol": 11.3, "entropy_at_298_K_J_mol_K": -239.8, "parting": ["Hf–C 2.44 Å, order 0.65", "Si–Cl 2.21 Å, order 0.87"], "forming": ["Hf–Cl 4.13 Å, order 0.08", "Si–C 2.03 Å, order 0.78"], "charge_on_the_first_reactants_atoms_e": 0.46, "structure_Å": "Hf 0.00 0.00 0.00; C 0.11 -1.95 1.45; H 0.18 -1.02 2.02; H 0.85 -2.15 0.67; H -0.92 -2.26 1.22; C -2.14 -0.36 -0.55; H -2.55 0.36 -1.28; H -2.27 -1.37 -0.98; H -2.79 -0.30 0.35; C 0.08 -0.57 -2.44; H -0.86 -0.69 -2.99; C 0.79 -1.59 -1.78; H 0.50 -2.64 -1.71; C 1.96 -1.01 -1.20; H 2.71 -1.53 -0.61; C 1.95 0.37 -1.50; H 2.72 1.09 -1.21; C 0.78 0.65 -2.26; H 0.49 1.62 -2.66; C 0.43 1.21 2.19; H 0.87 0.68 3.03; C 1.15 1.87 1.17; H 2.24 1.94 1.11; C 0.21 2.45 0.27; H 0.45 3.05 -0.61; C -1.09 2.13 0.73; H -2.03 2.41 0.26; C -0.96 1.35 1.91; H -1.77 0.93 2.49; Si 0.81 -4.95 0.69; H 1.04 -6.41 0.66; H 1.90 -4.27 -0.07; H -0.46 -4.65 -0.03; O 0.77 -4.44 2.23; Si 0.89 -2.98 3.02; Cl 2.70 -1.79 2.57; O 1.66 -3.63 4.38; Si 3.07 -4.41 4.60; H 3.59 -4.98 3.32; H 2.85 -5.53 5.56; H 4.11 -3.51 5.17; O -0.36 -2.37 3.93; Si -0.56 -2.58 5.55; H -1.85 -1.90 5.88; H 0.50 -1.91 6.35; H -0.69 -4.00 5.95"}], "lowest_complexes_found": [{"what": "the products' complex", "enthalpy_over_the_free_reactants_at_298_K_kJ_mol": {"ωB97M-V": -143.5, "PW6B95-D3(BJ)": -152.1, "PBE0-D3(BJ)": -144.9, "r²SCAN-D4": -136.0, "range": "16.1 kJ/mol, 11% of their mean size", "signs": "agree"}, "entropy_at_298_K_J_mol_K": -208.7, "parting": ["Hf–C 4.63 Å, order 0.00", "Si–Cl 3.91 Å, order 0.00"], "forming": ["Hf–Cl 2.42 Å, order 0.93", "Si–C 1.84 Å, order 1.21"], "charge_on_the_first_reactants_atoms_e": 0.22}]}], "rates": {"°C": [100, 200, 300, 400], "log10_rate_constant_cm3_per_molecule_and_s": {"ωB97M-V": [-33.9, -30.5, -28.3, -26.7], "PW6B95-D3(BJ)": [-32.5, -29.4, -27.4, -25.9], "PBE0-D3(BJ)": [-32.5, -29.4, -27.4, -25.9], "r²SCAN-D4": [-33.8, -30.5, -28.2, -26.6], "range": [1.4, 1.1, 0.9, 0.8]}, "ωB97M-V_log10_chance_per_collision": [-24.2, -20.9, -18.7, -17.1], "ωB97M-V_limited_at_300_°C_by": "a saddle", "ωB97M-V_tunnelling_factor_at_the_highest_saddle": [1.0, 1.0, 1.0, 1.0]}, "doubts": ["Some of these results are doubtful; see the notes after them."], "notes_on_the_results": {"doubts": ["On the potential the singlet saddle's descent towards the reactants stops in a strained form, about 89 kJ/mol over them. The way between the two wasn't sought, so the barrier may be higher."]}, "run_times": ["search over shapes, conformers and spins, with the learned potential OrbMol-v2, 2 runs (26 to 29 atoms): 93 to 193 s each on 16 vCPUs (AMD EPYC, Intel Xeon).", "ωB97X-D3(BJ) relaxations and vibrations, and single points in four functionals, in PySCF (29 atoms): 4,411 s on 8 vCPUs (AMD EPYC).", "search over shapes, conformers and spins, with the learned potential OrbMol-v2, 2 runs (17 to 20 atoms): 50 to 109 s each on 4 vCPUs (AMD EPYC, Intel Xeon).", "ωB97X-D3(BJ) relaxations and vibrations, and single points in four functionals, in PySCF, 3 runs (17 to 26 atoms): 697 to 2,393 s each on 16 vCPUs (AMD EPYC).", "search for a reaction's path, with the learned potential OrbMol-v2 (46 atoms): 5,082 s on 16 vCPUs (AMD EPYC).", "ωB97X-D3(BJ) saddle search and vibrations, and single points in four functionals, in PySCF (46 atoms): 20,757 s on 32 vCPUs (AMD EPYC).", "ωB97X-D3(BJ) relaxation of a complex, its vibrations, and single points in four functionals, in PySCF (46 atoms): 37,119 s on 32 vCPUs (Intel Xeon).", "search for a reaction's path, with the learned potential OrbMol-v2 (46 atoms): 3,672 s on 32 vCPUs (AMD EPYC)."]}